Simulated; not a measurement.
{"property": "segregation of a dopant, solute or vacancy to a planar fault", "host": "GaP", "host_structure": "zinc-blende", "fault": "antiphase boundary on (1 1 0)", "guest": "As on a site of P, neutral", "series": ["Guests on sites of P at the antiphase boundary on (1 1 0) in zinc-blende GaP"], "definition": "A segregation energy is that of the cell with the guest at a site, less that with it at the reference, 8.7 Å from the fault's middle. A negative one means that the fault binds the guest. The two elements change places across the boundary, so that as built like atoms bond, as many of each. As the clean fault relaxed, its two sides moved 0.4 Å sideways from the ideal structure's. The record is for this charge alone, which needn't be the stable one.", "method": "r²SCAN in VASP 6.6.1, with plane waves and PAW, in a fixed periodic cell of 216 sites, in which the faults lie 17 Å apart and the guest 10.9 Å from its images. The learned potential PET-MAD, which knows no charge, relaxed 20 starts, with the guest or its neighbours pushed off each site. r²SCAN relaxed every atom, from each ideal site, shaken and without symmetry. It took the PAW files P, Ga and As, and our own optimiser moved the atoms. Any Bader charges are critic2's, on VASP's grid, and any moments are within the PAW spheres. The plane waves had a cutoff of 350 eV, with Gaussian smearing of 0.01 eV, and energies are taken to zero width. The k-mesh was 2×2×1, shifted off Γ. Each final structure was run with and without spin, unless it had closed shells and a gap of over 0.4 eV, and the lower state kept. HSE06 and PBEsol repeated the main sites as single points on r²SCAN's structures, at 350 and 350 eV. The structures were scaled by 1.001 for PBEsol, which brings the pure host to that functional's own volume. HSE06 began from r²SCAN's spin, at the one k-point (¼, ¼, ¼) and with a coarser grid for the orbitals, and its energies add r²SCAN's change from those to its own mesh and grid. There is no spin–orbit coupling, and no vibration or temperature. Neighbours are listed out to 2.89 Å, or to 1.22 times the nearest one's distance if that is more. The clean fault's and the perfect crystal's values are from smaller cells, with their own meshes and cutoffs.", "known_errors": "No segregation energy has been checked against a measurement. Wider or longer cells moved ten guests' energies by 0.003 eV (3%) on average, and at most by 0.019. A search with about three times the starts, and harder shakes, changed one of 32 cases drawn at random by over 0.01 eV: an interstitial H, by 0.08. None of those guests had a lone pair. Any checks and tests that are quoted were made in another program, our DFT code, on like cells. On 33 cases in semiconductors, the two programs' segregation energies differed on average by 0.005 eV (2%) in r²SCAN and 0.004 (2%) in HSE06, and at most by 0.04 of 1.5 eV.", "doubts": ["Some of these results are doubtful; see the notes after them."], "segregation_energy_on_the_site_nearest_the_fault's_middle_eV": {"r2SCAN": 0.021, "HSE06": 0.023, "PBEsol": 0.026}, "agreement": "The methods agree on the sign. They span 0.005, or 21% of their mean size.", "lowest_site_near_the_fault": {"height_ang": -4.82, "segregation_energy_eV": {"r2SCAN": -0.008, "HSE06": -0.008, "PBEsol": -0.008}}, "sites": [{"height_ang": -0.96, "segregation_energy_eV": {"r2SCAN": 0.021, "HSE06": 0.023, "PBEsol": 0.026}, "r2SCAN": {"without_the_guest": {"neighbours_ang": "1 P at 2.210, 2 Ga at 2.398, 1 Ga at 2.406"}, "neighbours_ang": "1 P at 2.319, 2 Ga at 2.459, 1 Ga at 2.469", "move_off_the_site_ang": 0.03, "bader_charge_e": -0.4, "gap_on_a_mesh_that_misses_the_band_edges_eV": 1.71}}, {"height_ang": -2.93, "segregation_energy_eV": {"r2SCAN": 0.033, "HSE06": 0.033, "PBEsol": 0.032}, "r2SCAN": {"without_the_guest": {"neighbours_ang": "1 Ga at 2.353, 3 Ga at 2.363"}, "neighbours_ang": "1 Ga at 2.415, 3 Ga at 2.424", "move_off_the_site_ang": 0.0, "bader_charge_e": -0.7, "gap_on_a_mesh_that_misses_the_band_edges_eV": 1.71}}, {"height_ang": -4.82, "segregation_energy_eV": {"r2SCAN": -0.008, "HSE06": -0.008, "PBEsol": -0.008}, "r2SCAN": {"without_the_guest": {"neighbours_ang": "2 Ga at 2.367, 2 Ga at 2.378"}, "neighbours_ang": "2 Ga at 2.426, 2 Ga at 2.440", "move_off_the_site_ang": 0.0, "bader_charge_e": -0.7, "gap_on_a_mesh_that_misses_the_band_edges_eV": 1.72}}, {"height_ang": -6.78, "segregation_energy_eV": {"r2SCAN": 0.024}, "r2SCAN": {"without_the_guest": {"neighbours_ang": "2 Ga at 2.360, 2 Ga at 2.367"}, "neighbours_ang": "2 Ga at 2.421, 2 Ga at 2.425", "move_off_the_site_ang": 0.0, "bader_charge_e": -0.7, "gap_on_a_mesh_that_misses_the_band_edges_eV": 1.71}}, {"height_ang": 8.7, "role": "the reference", "stands_at_eV": 0.0, "r2SCAN": {"without_the_guest": {"neighbours_ang": "2 Ga at 2.368, 2 Ga at 2.374"}, "neighbours_ang": "2 Ga at 2.426, 2 Ga at 2.436", "move_off_the_site_ang": 0.0, "bader_charge_e": -0.7, "gap_on_a_mesh_that_misses_the_band_edges_eV": 1.72}}], "relaxation_volume_at_the_reference_from_the_cell's_pressure_r2SCAN_ang3": 4.4, "clean_fault_r2SCAN": {"energy_mJ_per_m2": 569, "expansion_along_the_normal_ang": 0.016, "volume_for_each_site_ang3": 20.44}, "perfect_crystal_r2SCAN": {"space_group": "F-43m (216)", "unstrained_cell_to_which_the_indices_refer": {"a_ang": 5.466, "b_ang": 5.466, "c_ang": 5.466, "alpha": 90.0, "beta": 90.0, "gamma": 90.0}, "bulk_modulus_at_fixed_shape_and_sites_GPa": 91, "unstrained_gap_on_its_own_denser_mesh_eV": 1.9}, "structures_r2SCAN": {"about": "The atoms are those nearest the guest, in Å from it, with z along the fault's normal.", "cell_ang": [[0.0, 10.933, 0.0], [-11.596, 0.0, 0.0], [0.0, 0.0, 34.819]], "at_a_height_of_-0.96_ang": ["As 0.000 0.000 0.000", "P 0.000 1.141 2.019", "Ga -1.993 -1.439 0.067", "Ga 1.992 -1.441 0.067", "Ga -0.001 1.515 -1.949", "Ga -1.935 2.533 1.928", "Ga 1.935 2.533 1.928", "P -1.942 -2.647 -1.957", "P 1.940 -2.648 -1.958", "P -0.002 0.091 -3.849", "P 3.877 0.024 0.026", "P -3.878 0.024 0.026", "Ga 0.000 -0.341 3.895", "P 1.941 2.849 -1.956", "P -1.944 2.849 -1.956", "Ga -1.945 -2.957 1.925", "Ga 1.944 -2.958 1.925"], "at_the_reference": ["As 0.000 0.000 0.000", "Ga -1.978 1.405 -0.001", "Ga 1.978 1.405 -0.001", "Ga 0.000 -1.399 -1.993", "Ga -0.001 -1.401 1.993", "P 3.874 0.000 0.000", "P -3.875 0.001 0.000", "P -1.941 -2.743 -1.936", "P 1.940 -2.743 -1.936", "P 1.940 -2.745 1.934", "P -1.942 -2.744 1.934", "P 1.940 2.748 1.935", "P -1.941 2.748 1.934", "P 1.941 2.749 -1.936", "P -1.941 2.749 -1.935", "P 0.000 0.002 -3.907", "P -0.001 -0.001 3.907"]}, "notes_on_the_results": {"doubts": ["The two farthest sites differ by 0.024 eV, or 73% of the largest energy near the fault, so the reference is that uncertain."]}, "run_times": ["r²SCAN relaxation of the perfect crystal, in VASP (2 atoms): 101 s on 16 vCPUs (AMD EPYC).", "a search of a boundary's structures on the learned potential PET-MAD (36 atoms): 53 s on 16 vCPUs (AMD EPYC).", "r²SCAN relaxation of a fault, with single points of it and of the perfect crystal, in VASP (36 atoms): 2,203 s on 32 vCPUs (AMD EPYC).", "a search of a guest's sites and forms on the learned potential PET-MAD (216 atoms): 102 s on 16 vCPUs (AMD EPYC).", "r²SCAN runs of the wide cell without a guest, in VASP, 2 runs (216 atoms): 313 to 2,933 s each on 32 vCPUs (AMD EPYC, Intel Xeon).", "r²SCAN relaxation and single point of a guest at one site, in VASP, 5 runs (216 atoms): 1,550 to 2,375 s each on 32 vCPUs (AMD EPYC, Intel Xeon).", "HSE06 single points on r²SCAN's structures, in VASP, 4 runs (216 atoms): 2,366 to 3,342 s each on 32 vCPUs (AMD EPYC).", "PBEsol search for the perfect crystal's volume, in VASP (2 atoms): 11 s on 16 vCPUs (AMD EPYC).", "PBEsol single points on r²SCAN's structures, in VASP, 4 runs (216 atoms): 193 to 298 s each on 32 vCPUs (AMD EPYC)."]}